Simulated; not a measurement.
{"capacitor": "A film of wurtzite AlN (0001), 8 cation planes thick, at the polar bulk's lattice, between Ti-ended TiN(111) electrodes", "model": "It's a periodic stack at 0 K, which starts as one domain with abrupt, coherent interfaces, though the search may move their outermost anions. One slab of the electrode joins the film's top to the next image's bottom, which shorts the capacitor. The cell's area is 8.3 Å², each plane has 1 of the film's cations, and the electrodes are strained onto it. Unless a change is named, the film starts stoichiometric, in whole bilayers. Polarisation is counted from the flat, layered form's, so it points to the metal-polar face.", "method": "Plane-wave PAW DFT in VASP 6.6.1 at 520 eV, with 16 irreducible k-points, Gaussian smearing of 0.15 eV and no spin. For each face the learned potential PET-MAD proposed structures, from a basin-hopping search of the registry and the outermost atoms' places, at one orientation of the electrode. Where it found several low ones, they were ranked by three DFT steps each, in a film of 6 cation planes whose middle was held as in the bulk. The whole stack's atoms and its third cell vector were then relaxed in r²SCAN+rVV10, with PET-MAD proposing the steps. Every other method is a single point on that structure. A barrier is the distance from the Fermi level to the film's band edge, extrapolated to its outermost cations along the straight line of the electrostatic potential at its middle's atoms, whose slope is the field. In a polar (001) fluorite that line is fitted with a tail from each face, which falls to 31% a plane, so its field is the one that the middle would have without the faces' distortions. r²SCAN+rVV10's edges are those of a crystal that repeats the film's middle, on a Γ-centred mesh and without spin–orbit coupling. Each other method's edges are those, moved by its difference from r²SCAN+rVV10 in the bulk. r²SCAN+rVV10, PBEsol, LDA and RPBE, whose gaps are too small, are each self-consistent in the whole stack, as is TASK, whose gap is wider. The values with HSE06's edges keep r²SCAN+rVV10's potential and Fermi level in the stack. Here HSE06 is also self-consistent in the whole stack, electrode included, on a coarser mesh of 6 irreducible k-points. Its difference from r²SCAN+rVV10 on that mesh is added to r²SCAN+rVV10's values on the usual one. A hybrid isn't reliable in metals, so neither HSE06 value is a reference for the other. As a second code, Quantum ESPRESSO 7.5 repeats PBEsol on the same structure and k-points, with PseudoDojo's norm-conserving pseudopotentials at 84 Ry.", "known_errors": "These ideal interfaces miss our marks against measured ones, which are rough, oxidised and full of defects. Our 52 barriers with HSE06's edges are a mean of 0.6 eV (28%) off, counting three that we couldn't calculate as wholly wrong, and their changes between electrodes 0.47 eV (94%), with 71% of signs right. In GaN the Fermi level always came out too near the valence band, by up to 1.2 eV. In our own tests, HSE06 in the whole stack differed from its edges alone by a mean of 0.15 eV, and by up to 0.7 (25%). An electrode twice as thick moved two stacks' barriers by up to 0.07 eV (3%), and Quantum ESPRESSO matched VASP's PBEsol barriers to a mean of 0.01 eV (under 1%). Faces of nearly the same energy can have very different barriers, and the search can miss a lower one. Between HfO₂, Hf₀.₅Zr₀.₅O₂ and ZrO₂ on one electrode, beyond the usual shift between those films, 30% of the barriers differed by over 0.25 eV (14% of their mean), and the worst by 2.5 eV, which can reverse the change on switching. So such a difference may come from the face that was found, and not from the film or electrode.", "numerical_checks": "The relaxation took 5 DFT points, and left a largest force of 0.020 eV/Å. A single point with spin ended with moments of up to 0.33 µB, on Ti, and an energy 0.017 eV a cell lower. A finer k-mesh moves PBEsol's barriers by up to 0.004 eV (0.1% of its gap), and the voltage across the film from 0.276 to 0.284 V (by 3%). Spin moves r²SCAN+rVV10's barriers by up to 0.186 eV (3.8% of its gap), and the voltage across the film from 0.371 to 0.208 V (by 44%).", "the_film's_bulk": {"lattice": "stress-free", "atoms_in_its_cell": 4, "that_cell's_r²SCAN+rVV10_edges_A": [3.101, 3.101, 4.968], "angles_deg": [90.0, 90.0, 120.0], "gaps_eV": {"r²SCAN+rVV10": 4.93, "PBEsol": 4.22, "LDA": 4.32, "RPBE": 4.34, "TASK": 6.01, "HSE06": 5.67}, "the_polar_phase's_r²SCAN+rVV10_polarisation_across_the_film_uC_per_cm2": 135.2, "its_PBEsol_optical_permittivity": 4.7}, "the_electrodes": {"crystal": "rock-salt TiN", "face": "Ti-ended TiN(111)", "r²SCAN+rVV10_bulk_a_b_c_A": [4.222, 4.222, 4.222], "principal_strains_to_fit_the_film_percent": [3.9, 3.9], "atomic_planes": 7, "atoms_in_its_first_plane": {"Ti": 1}}, "outcome_polarised_upwards": "It stays polar, with 101% of the bulk's polarisation across its middle.", "barriers_at_the_bottom_and_top_eV": {"HSE06's edges on r²SCAN+rVV10's line-up": {"for_electrons": [2.21, 2.58], "for_holes": [3.47, 3.1]}, "r²SCAN+rVV10": {"for_electrons": [2.12, 2.49], "for_holes": [2.82, 2.45]}, "PBEsol": {"for_electrons": [1.82, 2.09], "for_holes": [2.42, 2.14]}, "LDA": {"for_electrons": [1.94, 2.19], "for_holes": [2.4, 2.14]}, "RPBE": {"for_electrons": [1.85, 2.17], "for_holes": [2.5, 2.18]}, "TASK": {"for_electrons": [2.73, 3.25], "for_holes": [3.29, 2.77]}, "HSE06 in the whole stack": {"for_electrons": [2.27, 2.64], "for_holes": [3.41, 3.04]}, "PBEsol in Quantum ESPRESSO": {"for_electrons": [1.8, 2.08], "for_holes": [2.42, 2.13]}}, "upward_field_in_the_film_MV_per_cm": {"r²SCAN+rVV10": 2.1, "PBEsol": 1.6, "LDA": 1.5, "RPBE": 1.8, "TASK": 3.0, "HSE06 in the whole stack": 2.1, "PBEsol in Quantum ESPRESSO": 1.6}, "barriers_on_the_coarser_mesh_eV": {"r²SCAN+rVV10": {"for_electrons": [2.18, 2.34], "for_holes": [2.76, 2.6]}, "HSE06": {"for_electrons": [2.33, 2.48], "for_holes": [3.35, 3.2]}}, "notes_on_the_results": {"doubts": ["In this stack, spin moves r²SCAN+rVV10's barriers by up to 0.186 eV (3.8% of its gap), and the voltage across the film from 0.371 to 0.208 V (by 44%)."]}, "run_times": ["search for an interface's structure with the learned potential PET-MAD, 2 runs (15 atoms): 55 to 58 s each on 32 vCPUs (AMD EPYC, Intel Xeon).", "first relaxation of a capacitor with the learned potential PET-MAD, 5 runs (19 to 23 atoms): 12 to 20 s each on 8 vCPUs (AMD EPYC).", "PBEsol single points of a capacitor, and of a crystal that repeats its film's middle, in Quantum ESPRESSO (23 atoms): 90 s on 32 vCPUs (Intel Xeon)."]}